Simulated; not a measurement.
{"interface": "coincidence interface of B20 CoSi(001) with Ru(0001)", "series": ["Clean interfaces of B20 CoSi(001) with liners and caps", "Clean interfaces of conductors with Ru(0001)"], "method": "Plane-wave PAW r²SCAN in our DFT code, at 0 K, with a smooth cutoff centred on 510 eV. The cell is a superlattice of 180 atoms and 96 Å², with no vacuum. The wire, CoSi, has its own lattice, and its partner is strained to fit. The atoms and the period were relaxed with 3×3 k-points in the plane and 0.25 eV of Gaussian smearing. The works are from single points with 4×4 k-points and 0.2 eV, extrapolated to no smearing, each with a search for lower electronic states, magnetic ones included. The superlattice's k-points are staggered along z on purpose, for which our DFT code can warn of an asymmetric mesh. A parted cell has 13 Å of vacuum and a dipole correction, and was shaken and relaxed, with the atoms at the superlattice's second interface held. No reconstruction of a bare face was searched for. r²SCAN+rVV10, PBEsol and RPBE are single points on those structures, scaled to their own volumes of CoSi.", "search": "The learned potentials PET-MAD-XS and PET-MAD proposed forms of a slab, in three independent searches. They made 144 relaxations and 208 short anneals, over translations of one crystal and over the number of CoSi formula units at the interface. DFT's low forms then had 8 anneals of 20 ps on another learned potential. The orientation and the partner's termination were chosen, and not searched. The interface was kept sharp, so mixing and reaction weren't tried. The wire's termination was chosen too, and it kept its formula, though a real interface may be richer in one of its elements. r²SCAN relaxed 13 of the forms. The lowest (on the finer mesh, where several were close), or a more symmetric one within 0.03 eV of it, was closed into the superlattice, whose second interface is as cut. That was relaxed again when shaken. Nothing there was over 0.05 eV lower.", "known_errors": "On the same structures of nine interfaces with small repeats and no magnetic metal, two of them with compound wires, VASP's r²SCAN (with rVV10 for one), on other k-points, gave works of separation within 0.05 J/m², and within 1.4%, of our DFT code's. In 12 interfaces with elemental wires that were drawn at random, and in five on SiO2, further anneals of twice the length, from another seed, found no form over 0.05 eV lower. No conductor's thickness was tested. A real liner is often amorphous, off its formula, oxidised or mixed with the wire, and a small cell has no widely spaced misfit dislocations.", "lab_check": "This sort missed its lab check, of works of adhesion. Differences between pairs were off by 1.35 J/m², or 143% of their measured size. Ours was the weakest of the one to three interfaces that we calculated for a pair. Those are at 0 K, and their bare faces can be far more reactive than real ones, while most measurements were made hot.", "doubts": ["Some of these results are doubtful; see the notes after them."], "works": {"about": "The work of adhesion parts the two materials, and leaves a perfect face of CoSi. It's also the work of separation. The last work parts the wire itself, and leaves its 20 nearest atoms in the cell on the partner, in the nearest minimum.", "work_of_adhesion_J_m2": {"r²SCAN": 3.57, "r²SCAN+rVV10": 4.25, "PBEsol": 4.02, "RPBE": 3.06}, "work_of_parting_within_the_wire_J_m2": {"r²SCAN": 3.4, "r²SCAN+rVV10": 4.04, "PBEsol": 3.92, "RPBE": 2.93}, "weaker_cut_by_the_works_of_separation_and_of_parting": {"within the wire": ["r²SCAN", "r²SCAN+rVV10", "PBEsol", "RPBE"]}}, "r²SCAN": {"surface_cells_of_wire_and_partner": [5, 15], "angle_between_their_shortest_lattice_vectors_deg": 11.6, "wire_strain_percent": 0, "partner_principal_strains_percent": [2.5, -1.4], "wire_thickness_A": 13.6, "partner_thickness_A": 8.5, "wire_atoms_in_a_full_layer": 20, "wire_atoms_added_at_the_interface": 0, "wires_outer_layers": [{"atoms": 20, "spacing_from_the_partners_first_layer_A": 2.33}], "pairs_across_the_interface": {"Co-Ru": {"shortest_A": 2.32, "within_3.26_A": {"pairs_per_nm2": 27.1, "mean_A": 2.82}}, "Si-Ru": {"shortest_A": 2.28, "within_3.08_A": {"pairs_per_nm2": 25.0, "mean_A": 2.67}}}, "layers": {"the wire's first layer": {"Co": {"atoms": 10, "bader_charge_e": -0.49, "hirshfeld_moment_muB": 0.26, "mean_size_of_those_moments_muB": 0.36, "range_of_heights_A": 0.9}, "Si": {"atoms": 10, "bader_charge_e": 0.59, "hirshfeld_moment_muB": -0.01, "range_of_heights_A": 0.78}}, "the partner's first layer": {"Ru": {"atoms": 15, "bader_charge_e": -0.12, "hirshfeld_moment_muB": 0.02, "range_of_heights_A": 0.34}}, "the wire's middle": {"Co": {"atoms": 20, "bader_charge_e": -0.52, "hirshfeld_moment_muB": -0.03}, "Si": {"atoms": 20, "bader_charge_e": 0.53, "hirshfeld_moment_muB": 0.0}}, "the partner's middle": {"Ru": {"atoms": 30, "bader_charge_e": 0.02, "hirshfeld_moment_muB": 0.0}}}, "work_functions_of_the_bare_faces_eV": {"wire": 4.61, "partner, as strained": 4.95}, "sum_of_the_sizes_of_the_atoms_moments_muB": {"joined": 16.4, "parted between the materials": 22.6, "parted within the wire": 30.3}, "with_more_or_fewer_of_the_wires_atoms": {"about": "These are on the relaxations' mesh, with atoms taken from or given to bulk CoSi. The search's slabs have only about 8 Å of the wire, with a free face, and could slide and rebuild.", "lowest_slab_found_by_atoms_added_eV": {"-4": 1.15, "-2": 0.96, "0": 0.0, "+2": 3.04, "+16": 1.85, "+18": 1.19, "+20": 1.18}}}, "structure": {"about": "The superlattice's repeat, relaxed in r²SCAN, in Å. The interface is at z = 11.01, with the wire below it, and x is the wire's [100].", "cell": [[8.764, 4.382, 0.0], [-4.382, 8.764, 0.0], [-0.445, -0.532, 22.014]], "atoms": ["Co 1.813 9.832 0.396", "Co -2.583 5.494 0.401", "Co 1.809 5.437 0.420", "Co 6.186 5.485 0.452", "Si -1.688 7.723 0.461", "Si 2.697 12.080 0.470", "Si 2.671 7.689 0.493", "Co 1.789 1.106 0.498", "Si 7.053 7.735 0.504", "Si 2.700 3.307 0.512", "Si 4.054 9.887 1.237", "Si -0.329 5.513 1.237", "Si -0.315 9.877 1.261", "Si -0.351 1.144 1.295", "Si 4.061 5.508 1.311", "Co -3.844 7.648 1.335", "Co 0.547 7.644 1.345", "Co 4.947 3.257 1.347", "Co 4.937 7.662 1.373", "Co 0.551 3.278 1.375", "Co 2.731 8.581 2.610", "Co 7.113 4.191 2.617", "Co -1.646 8.575 2.619", "Co -1.652 4.214 2.623", "Co 2.735 4.197 2.633", "Si -2.521 6.341 2.654", "Si 1.865 10.710 2.660", "Si 1.854 6.330 2.669", "Si 6.240 6.341 2.685", "Si 1.861 1.960 2.691", "Si -3.891 8.529 3.476", "Si 0.493 8.526 3.477", "Si 4.865 8.534 3.488", "Si 4.878 4.139 3.491", "Si 0.485 4.151 3.492", "Co 3.998 10.772 3.526", "Co -0.386 6.384 3.531", "Co 4.005 2.004 3.536", "Co -0.390 2.008 3.546", "Co 3.995 6.383 3.546", "Co 1.810 9.851 4.807", "Co -2.580 5.472 4.808", "Co 1.805 1.085 4.811", "Co 6.187 5.467 4.816", "Co 1.808 5.466 4.819", "Si -1.700 7.709 4.854", "Si 2.681 7.706 4.858", "Si 2.681 12.092 4.866", "Si -1.709 3.326 4.867", "Si 2.685 3.324 4.876", "Si -0.323 9.901 5.673", "Si 4.049 9.909 5.674", "Si -0.337 5.519 5.674", "Si -0.332 1.139 5.681", "Si 4.050 5.508 5.688", "Co 0.549 7.649 5.718", "Co -3.844 7.666 5.720", "Co 0.543 3.275 5.734", "Co 4.922 7.647 5.735", "Co 4.920 3.278 5.739", "Co -1.634 8.596 6.973", "Co 2.745 8.586 6.986", "Co -1.653 4.197 6.993", "Co 7.124 4.213 6.997", "Co 2.752 4.191 7.021", "Si -2.530 6.366 7.057", "Si 1.867 10.742 7.062", "Si 1.870 1.956 7.083", "Si 1.864 6.339 7.092", "Si 6.240 6.318 7.104", "Si 0.500 4.174 7.844", "Si 0.497 8.513 7.844", "Si 4.856 8.531 7.853", "Si -3.882 8.548 7.855", "Co -0.406 6.396 7.888", "Co 3.973 10.799 7.911", "Co 4.013 6.363 7.914", "Si 4.893 4.122 7.916", "Co -0.366 1.997 7.922", "Co 3.991 1.976 7.930", "Co -2.602 5.452 9.128", "Co 1.864 9.813 9.140", "Co 1.844 5.428 9.212", "Co 1.918 1.017 9.233", "Si -1.709 3.283 9.289", "Co 6.238 5.389 9.302", "Si 2.767 7.710 9.359", "Si 2.666 3.264 9.465", "Si -1.612 7.652 9.583", "Si 2.707 12.030 9.657", "Co -3.782 7.644 9.930", "Co 0.641 7.540 9.954", "Si -0.514 5.435 9.963", "Co 0.467 3.369 9.993", "Co 4.955 7.651 10.016", "Co 4.855 3.152 10.027", "Si 4.053 5.503 10.039", "Si -0.214 9.691 10.043", "Si -0.183 1.101 10.044", "Si 4.029 9.887 10.067", "Ru -1.703 3.593 11.807", "Ru 2.980 4.408 11.807", "Ru -2.302 6.259 11.846", "Ru 1.838 9.724 11.886", "Ru 2.399 7.111 11.920", "Ru -2.884 8.846 11.986", "Ru 0.463 5.339 12.024", "Ru 3.830 11.500 12.040", "Ru 3.494 1.867 12.061", "Ru -0.269 7.998 12.093", "Ru 5.098 6.217 12.101", "Ru 7.572 5.354 12.104", "Ru 4.463 8.823 12.131", "Ru 5.668 3.637 12.146", "Ru 0.958 2.643 12.146", "Ru -1.207 5.061 14.047", "Ru 2.861 8.556 14.069", "Ru 0.256 9.487 14.087", "Ru -1.821 7.688 14.098", "Ru 3.451 5.946 14.104", "Ru 0.858 6.835 14.108", "Ru 4.942 10.365 14.109", "Ru -0.634 2.468 14.113", "Ru 2.304 11.180 14.123", "Ru 4.046 3.349 14.123", "Ru -0.018 -0.164 14.129", "Ru 1.469 4.183 14.150", "Ru 5.573 7.691 14.172", "Ru 2.037 1.545 14.218", "Ru 6.109 5.089 14.262", "Ru 4.447 8.862 16.164", "Ru -0.223 8.001 16.181", "Ru 3.855 11.539 16.194", "Ru -2.256 6.202 16.197", "Ru 0.324 5.375 16.199", "Ru 1.803 9.708 16.210", "Ru 5.596 3.567 16.222", "Ru 3.609 1.854 16.245", "Ru 4.979 6.249 16.259", "Ru 2.408 7.098 16.259", "Ru -1.672 3.603 16.266", "Ru 0.908 2.722 16.269", "Ru 3.005 4.503 16.272", "Ru -2.852 8.825 16.276", "Ru 7.738 5.377 16.280", "Ru 6.152 5.039 18.235", "Ru 4.850 10.353 18.237", "Ru 2.967 8.652 18.239", "Ru -1.704 7.624 18.247", "Ru 2.334 11.246 18.254", "Ru 1.381 4.234 18.259", "Ru 5.459 7.745 18.303", "Ru 0.808 6.862 18.334", "Ru 2.068 1.656 18.336", "Ru 4.050 3.344 18.369", "Ru -1.215 5.095 18.370", "Ru 0.221 9.456 18.442", "Ru -0.606 2.473 18.492", "Ru 3.491 5.972 18.563", "Ru -0.081 -0.174 18.567", "Si -2.846 5.906 20.283", "Si 1.440 10.272 20.301", "Si 1.518 5.778 20.310", "Si 5.727 5.969 20.322", "Co 2.265 7.986 20.345", "Co 6.685 3.731 20.366", "Co 2.367 3.610 20.377", "Co -2.191 8.228 20.380", "Co -2.054 3.701 20.404", "Si 1.256 1.531 20.461", "Si 0.047 8.065 20.764", "Si 0.102 3.701 20.800", "Si 4.454 8.050 20.829", "Si 4.497 3.641 21.019", "Si -4.341 8.024 21.062", "Co 3.595 10.253 21.070", "Co -0.761 5.935 21.112", "Co -0.760 10.262 21.161", "Co -0.853 1.538 21.203", "Co 3.602 5.895 21.247"]}, "notes_on_the_results": {"doubts": ["The superlattice has an electronic state 0.23 eV below the one in which it was relaxed. The works take that state, with no new relaxation.", "For the superlattice our DFT code warned of changed_order (in r²SCAN+rVV10) and lost_moment (in PBEsol and RPBE).", "For the parted cell our DFT code warned of changed_order (in r²SCAN+rVV10), lost_moment (in PBEsol and RPBE) and unconfirmed_state (in r²SCAN and RPBE).", "For the cell that is parted in the wire our DFT code warned of changed_order (in r²SCAN, r²SCAN+rVV10 and RPBE), lost_moment (in PBEsol and RPBE) and unconfirmed_state (in r²SCAN and r²SCAN+rVV10)."]}, "run_times": ["search for the interface's forms with the learned potentials PET-MAD-XS and PET-MAD, 3 runs (140 atoms): 542 to 2,201 s each on 16 vCPUs (AMD EPYC, Intel Xeon).", "r²SCAN relaxation of a bulk crystal, in our DFT code, 2 runs (2 to 8 atoms): 10 to 19 s each on 8 vCPUs (AMD EPYC).", "r²SCAN relaxation, in our DFT code, 5 runs (136 to 140 atoms): 285 to 710 s each on 16 vCPUs (AMD EPYC).", "r²SCAN relaxation, in our DFT code, 12 runs (138 to 180 atoms): 14 to 59 s each on one H200.", "anneals by molecular dynamics, and relaxations with a learned potential, and not DFT, 2 runs (138 to 140 atoms): 354 to 471 s each on one shared H100.", "r²SCAN relaxation, in our DFT code, 3 runs (138 to 180 atoms): 20 to 28 s each on one H100.", "r²SCAN single point, in our DFT code, 2 runs (140 to 180 atoms): 14 to 265 s each on one H100.", "r²SCAN single point, in our DFT code, 5 runs (140 to 180 atoms): 15 to 611 s each on one H200.", "search for the second interface's translation with the learned potential PET-MAD (180 atoms): 143 s on 8 vCPUs (Intel Xeon).", "r²SCAN+rVV10 relaxation of a bulk crystal, in our DFT code (8 atoms): 23 s on 8 vCPUs (AMD EPYC).", "r²SCAN+rVV10 single point, in our DFT code, 3 runs (180 atoms): 208 to 653 s each on one H200.", "PBEsol relaxation of a bulk crystal, in our DFT code (8 atoms): 20 s on 8 vCPUs (AMD EPYC).", "PBEsol single point, in our DFT code, 3 runs (180 atoms): 30 to 82 s each on one H200.", "RPBE relaxation of a bulk crystal, in our DFT code (8 atoms): 22 s on 8 vCPUs (AMD EPYC).", "RPBE single point, in our DFT code (180 atoms): 44 s on one H100.", "RPBE single point, in our DFT code, 2 runs (180 atoms): 152 to 183 s each on one H200."]}